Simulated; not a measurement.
{"property": "nucleation of a metal on a surface: a small cluster, flat against heaped", "metal": "Mo", "atoms": 5, "substrate": "α-cristobalite SiO₂(101) with 2.4 OSiMe₃ and 2.4 OH per nm²", "series": ["Mo clusters on α-cristobalite SiO₂(101) with 2.4 OSiMe₃ and 2.4 OH per nm², by the number of atoms", "Clusters of 5 atoms on α-cristobalite SiO₂(101) with 2.4 OSiMe₃ and 2.4 OH per nm², by the metal", "Clusters of 5 Mo atoms, by the substrate"], "slab": "The slab was cut from the bulk crystal, with two sheets of tetrahedra. Its lowest layers are held at the bulk's places, and their cut bonds are capped with H. Its top was annealed with the learned potential PET-MAD-S 1.6, and r²SCAN+rVV10 then chose among several forms. SiMe₃ took the place of H in half of the silanols. Its cell has 160 atoms. The groups are crowded, and this is one of several ways to place them.", "method": "Plane-wave PAW DFT, with a dipole correction, a 2×2 k-mesh and 0.03 eV of Gaussian smearing, from which the energies are extrapolated to none. r²SCAN+rVV10 (cutoff 570 eV) chose the structures. PBEsol (510 eV) and rev-vdW-DF2 (510 eV) relaxed those again wherever they give a value, with no wider search. All are on r²SCAN+rVV10's lattice. In the DFT code each final energy had a search for lower electronic states with collinear spins, which doesn't try every magnetic order. There is no spin–orbit, zero-point or thermal term, and no vibrations were calculated. The free atom is in each method's lowest state, which needn't be the real atom's.", "search": "The learned potentials PET-MAD-S v1.6.0 and PET-OMat-S v1.0.0 (with D3) and a third one relaxed 566 random, grown and altered starts, some of them as deep as the lone adatom, and any that split or came within 4.3 Å of its periodic image was dropped. r²SCAN+rVV10 at 450 eV on a 1×1 k-mesh shifted off Γ began to relax 36 of their low structures, and went on with 11, of which 4 had the full settings. A potential also chose some of the relaxations' steps, but every structure here ends on DFT's own forces (at most 0.06 eV/Å, or 0.08 in the other relaxed methods).", "definitions": "A cluster is heaped if an atom sits on top of others, or stands over 1.2 Å above one and clearly further from the slab, so an upright one counts. Any other is called flat, and can be tilted, puckered or even three-dimensional. Either may be a saddle. One under which a bond of the slab has parted counts apart, as reacted. Reactions, alloying and defects weren't searched for. But for their difference, the energies are of the lower of flat and heaped, and a positive binding is a gain.", "known_errors": "This method missed our own marks against measurements. In r²SCAN+rVV10, dimers' binding on metals had a median error of 47% (0.09 eV; always guessing the measured median gives 34%), too strong in 6 of 14, with the right sign in 10 of 11 changes over 0.1 eV. Lone atoms' binding, nearly all on metals, had a median error of 26% (0.53 eV; always guessing the measured median gives 15%), too strong in 21 of 26, with the right sign in 48 of 62 changes over 0.1 eV. Whether the flat cluster of six is the lower gave the observed wetting in 50 of 59 pairs, and wrongly said 'wets' in 9 and 'does not wet' in 0, while guessing that metals alone are wetted gets 50. No nitride, silica or passivated face was among these. A search of twice the effort from another seed, on 25 random pairs of this sort, ended over 0.1 eV lower for 8 of 129 structures and as much higher for 1 (by at most 1.2 eV, or 11% of that one's binding against free atoms). It found 6 forms that the first hadn't, and missed 3. With a denser mesh (and a metal one layer thicker) or a wider sheet, the binding per atom of 12 clusters of four against free atoms moved by at most 0.09 eV (2%). Heaped less flat moved by at most 0.11 eV (10% of its mean size), but for one case whose new search missed the lowest heap, by 2.0 eV.", "doubts": ["Some of these results are doubtful; see the notes after them."], "energies_eV": {"binding per atom, against lone adatoms": {"r²SCAN+rVV10": 2.26, "PBEsol": 3.64, "rev-vdW-DF2": 3.19}, "binding of the last atom, against a lone adatom": {"r²SCAN+rVV10": 3.39, "PBEsol": 5.14, "rev-vdW-DF2": 4.46}, "energy per atom over the bulk metal": {"r²SCAN+rVV10": 3.29, "PBEsol": 3.24, "rev-vdW-DF2": 3.16}, "binding per atom, against free atoms": {"r²SCAN+rVV10": 2.7, "PBEsol": 3.88, "rev-vdW-DF2": 3.6}, "binding against two clusters, of 3 and 2 atoms": {"r²SCAN+rVV10": 4.12, "PBEsol": 5.15, "rev-vdW-DF2": 4.31}}, "agreement_on_the_sign": {"binding per atom, against lone adatoms": "all 3 methods agree"}, "forms_not_found": {"flat": "Of the flat structures that r²SCAN+rVV10 followed, 8 became heaped and 3 reacted with the surface."}, "reacted_over_the_lowest_intact_in_r²SCAN+rVV10_eV": -1.7, "structures_in_r²SCAN+rVV10": {"surface_cell_ang": [[12.86, 0.0], [-2.05, 12.69]], "heaped": {"shape": "three-dimensional", "raised_atoms": 3, "distances_between_neighbours_ang": [2.2, 2.23, 2.28, 2.3, 2.36, 2.66, 2.75, 2.85, 2.9], "each_atom's_nearest_in_the_slab_ang": ["H 2.27, H 2.39, C 2.60", "O 2.34", "H 2.11, H 2.35, H 2.42, C 2.61, C 2.97", "H 2.22, H 2.24, C 2.56", "H 3.30"], "heights_over_the_clean_slab's_highest_atom_but_H_ang": [-0.12, -1.89, -0.32, -0.17, 1.47], "largest_move_of_a_slab_atom_but_H_ang": 0.75, "bader_charge_e": 0.36, "atoms'_Hirshfeld_moments_muB": [0.5, -0.3, -0.4, 0.0, 0.2], "moment_of_the_cell_muB": 0.0, "highest_filled_and_lowest_empty_level_on_the_mesh_from_the_vacuum_eV": [-2.92, -2.17], "binding_within_the_cluster_lifted_off_and_frozen_eV": 10.88, "binding_of_that_frozen_cluster_to_the_slab_eV": 2.6, "distance_to_its_periodic_image_ang": 10.0, "atoms_from_its_middle_ang": ["Mo -1.43 0.54 0.08", "Mo -0.08 0.70 -1.69", "Mo -0.32 -1.53 -0.11", "Mo 1.41 0.79 0.04", "Mo 0.43 -0.49 1.68"], "nearest_slab_atoms_ang": ["H -1.87 -2.67 0.76", "H 2.80 2.24 0.99", "H 3.52 1.34 -0.46", "H -3.58 -0.12 -0.21", "O -0.35 2.48 -3.18", "H 1.51 -2.77 -0.90", "H -3.30 1.42 -1.12", "H -0.76 -3.91 0.00", "C 3.48 2.29 0.11", "C -3.96 0.90 -0.40", "C -1.80 -3.66 0.25", "H 0.19 -3.41 -1.97", "H -4.01 1.47 0.54", "H 0.64 3.35 -0.73", "H -0.90 3.22 -2.88", "O 0.37 0.50 -4.55", "C 1.25 -3.48 -1.71", "H 2.62 -0.43 -2.46", "Si -0.38 1.92 -4.72"]}, "reacted": {"shape": "three-dimensional", "distances_between_neighbours_ang": [2.21, 2.23, 2.3, 2.32, 2.53, 2.57, 2.74, 2.75, 3.21], "each_atom's_nearest_in_the_slab_ang": ["O 2.19, H 2.27, H 2.30", "H 2.51", "H 1.81, H 1.96, O 2.29, C 2.53", "H 1.92, O 2.14", "H 2.20"], "heights_over_the_clean_slab's_highest_atom_but_H_ang": [-1.55, 0.44, -1.33, -1.74, -0.72], "slab_bonds_parted": {"H–O": 1}, "largest_move_of_a_slab_atom_but_H_ang": 0.97, "bader_charge_e": 1.6, "atoms'_Hirshfeld_moments_muB": [0.2, 0.0, 0.0, 0.0, -0.2], "moment_of_the_cell_muB": 0.0, "highest_filled_and_lowest_empty_level_on_the_mesh_from_the_vacuum_eV": [-2.8, -1.89], "distance_to_its_periodic_image_ang": 9.5, "atoms_from_its_middle_ang": ["Mo -1.39 -0.59 -0.57", "Mo -0.42 0.01 1.42", "Mo 1.60 0.57 -0.35", "Mo -0.27 1.68 -0.76", "Mo 0.49 -1.67 0.26"], "nearest_slab_atoms_ang": ["H 1.51 -0.83 -1.50", "H -0.49 2.48 0.97", "H 2.15 1.35 1.35", "O -1.13 0.59 -2.40", "H -2.97 -2.11 0.03", "O 3.24 1.48 -1.65", "H -2.29 -2.41 -1.64", "C 3.13 1.94 1.12", "C -0.12 3.59 0.90", "H -0.89 -3.60 1.19", "H -0.12 -4.08 -0.36", "O -0.67 4.08 -1.83", "C -3.02 -2.74 -0.88", "H 0.96 3.66 0.93", "Si 3.76 2.62 -0.50", "H 2.41 -1.92 -2.04", "C -0.85 -4.37 0.40", "H 4.20 -0.77 -1.15", "H 3.94 -1.15 0.56", "H 3.89 1.31 1.58", "Si -0.93 4.76 -0.31", "Si -0.80 -0.07 -3.82", "H 1.95 4.16 -1.21", "H 2.98 2.80 1.78"]}}, "lone_adatom": {"binding_against_the_free_atom_eV": {"r²SCAN+rVV10": 0.44, "PBEsol": 0.25, "rev-vdW-DF2": 0.41}, "in_r²SCAN+rVV10": {"each_atom's_nearest_in_the_slab_ang": ["H 2.77, O 2.79, H 3.12"], "heights_over_the_clean_slab's_highest_atom_but_H_ang": [-1.48], "largest_move_of_a_slab_atom_but_H_ang": 0.12, "bader_charge_e": 0.15, "atoms'_Hirshfeld_moments_muB": [5.4], "moment_of_the_cell_muB": 6.0, "highest_filled_and_lowest_empty_level_on_the_mesh_from_the_vacuum_eV": [-3.8, -1.4]}}, "free_atom's_unpaired_electrons": {"r²SCAN+rVV10": 6.0, "PBEsol": 6.0, "rev-vdW-DF2": 6.0, "HSE06+D3(BJ)": 6.0}, "bulk_metal_cohesive_energy_eV": {"r²SCAN+rVV10": 5.99, "PBEsol": 7.12, "rev-vdW-DF2": 6.76}, "clean_slab_in_r²SCAN+rVV10": {"band_edges_from_the_vacuum_on_a_2x2_mesh_through_Gamma_eV": [-6.86, -0.93]}, "other_runs": "Those of the lone adatom, the clean slab and the other references are in this pair's record of two atoms, and each smaller cluster's in its own.", "notes_on_the_results": {"doubts": ["The lone adatom lies 1.5 Å below the slab's highest atom but H, and so in the surface or a hollow of it.", "Under the flat cluster of 4, a slab atom over 4.5 Å away moved by 1.0 Å, so its energy may include a change of the surface itself.", "An atom of the flat cluster of 4 lies 3.1 Å below the slab's highest atom but H, and so in the surface or a hollow of it.", "Under the heaped cluster of 4, a slab atom over 4.5 Å away moved by 0.5 Å, so its energy may include a change of the surface itself.", "An atom of the heaped cluster of 4 lies 1.8 Å below the slab's highest atom but H, and so in the surface or a hollow of it.", "Under the heaped cluster, a slab atom over 4.5 Å away moved by 0.6 Å, so its energy may include a change of the surface itself.", "An atom of the heaped cluster lies 1.9 Å below the slab's highest atom but H, and so in the surface or a hollow of it.", "With 2, 3, 4 and 5 Mo a reacted structure lies lower in r²SCAN+rVV10, so the intact ones that the energies use are only metastable.", "The program questioned the state or energy of the flat cluster of 4 in HSE06+D3(BJ) (dispersion_reference_change)."]}, "run_times": ["relaxations with a learned potential, and not DFT, 4 runs (165 atoms): 2 to 40 s each on one shared H100.", "search for a cluster's structures on the learned potential PET-MAD-S v1.6.0 (165 atoms): 1,865 s on 8 vCPUs (AMD EPYC).", "search for a cluster's structures on the learned potential PET-OMat-S v1.0.0 (165 atoms): 1,480 s on 8 vCPUs (AMD EPYC).", "r²SCAN+rVV10 points of a first look at a cluster (first steps chosen on PET-MAD-S v1.6.0, corrected to them), in the DFT code, 7 runs (165 atoms): 433 to 1,646 s each on 8 vCPUs (AMD EPYC, Intel Xeon).", "r²SCAN+rVV10 points of a first look at a cluster (first steps chosen on PET-OMat-S v1.0.0, corrected to them), in the DFT code, 12 runs (165 atoms): 339 to 1,336 s each on 8 vCPUs (AMD EPYC, AMD EPYC 9755, Intel Xeon).", "r²SCAN+rVV10 points of a first look at a cluster, in the DFT code, 8 runs (165 atoms): 484 to 1,141 s each on 8 vCPUs (AMD EPYC, Intel Xeon).", "r²SCAN+rVV10 points of a first look at a cluster (first steps chosen on PET-MAD-S v1.6.0, corrected to them), in the DFT code, 6 runs (165 atoms): 31 to 57 s each on one H100.", "r²SCAN+rVV10 points that relax a cluster, in the DFT code, 5 runs (165 atoms): 330 to 821 s each on 8 vCPUs (AMD EPYC).", "r²SCAN+rVV10 points that relax a cluster, with the search for lower states, in the DFT code, 3 runs (165 atoms): 717 to 1,380 s each on 16 vCPUs (AMD EPYC, Intel Xeon).", "search for a cluster's structures at the lone adatom's depth, on the learned potential PET-MAD-S v1.6.0, 2 runs (165 atoms): 948 to 990 s each on 16 vCPUs (AMD EPYC).", "search for a cluster's structures at the lone adatom's depth, on the learned potential PET-OMat-S v1.0.0, 2 runs (165 atoms): 611 to 652 s each on 16 vCPUs (AMD EPYC).", "r²SCAN+rVV10 points that relax a cluster (first steps chosen on PET-MAD-S v1.6.0, corrected to them), in the DFT code, 3 runs (165 atoms): 1,454 to 2,148 s each on 8 vCPUs (Intel Xeon).", "r²SCAN+rVV10 points that relax a cluster, with the search for lower states (first steps chosen on PET-MAD-S v1.6.0, corrected to them), in the DFT code (165 atoms): 1,805 s on 16 vCPUs (Intel Xeon).", "r²SCAN+rVV10 points that relax a cluster (first steps chosen on PET-OMat-S v1.0.0, corrected to them), in the DFT code, 2 runs (165 atoms): 1,606 to 1,906 s each on 8 vCPUs (AMD EPYC, Intel Xeon).", "r²SCAN+rVV10 points of a first look at a cluster (first steps chosen on PET-OMat-S v1.0.0, corrected to them), in the DFT code, 3 runs (165 atoms): 30 to 33 s each on one H100.", "r²SCAN+rVV10 points that relax a cluster (first steps chosen on PET-OMat-S v1.0.0, corrected to them), in the DFT code (165 atoms): 105 s on one H100.", "PBEsol points that relax a cluster, with the search for lower states, in the DFT code (165 atoms): 2,112 s on 16 vCPUs (AMD EPYC 9755).", "rev-vdW-DF2 points that relax a cluster, with the search for lower states, in the DFT code (165 atoms): 1,271 s on 16 vCPUs (Intel Xeon).", "r²SCAN+rVV10 single points of a cluster lifted off its slab, with the search for lower states, in the DFT code (5 atoms): 337 s on 8 vCPUs (AMD EPYC 9755)."]}